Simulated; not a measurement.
{"material": "amorphous Si₆₄Sc₂₂La₁₄ oxynitride with 27% N", "family": "silicate, aluminate and oxynitride glasses", "design": {"Al": 0, "Mg": 0, "Sr": 0, "La": 14, "Y": 0, "Sc": 22, "Ta": 0, "Ti": 0, "nitrogen": 27}, "nominal_atomic_percent": {"Si": 24.58, "Sc": 8.45, "La": 5.38, "O": 44.96, "N": 16.63}, "method": "One small cell of this glass, which a learned potential quenched from the melt. r²SCAN in the DFT code relaxed the atoms without spin, in a cell whose volume the potential had set, and HSE06 was run on the result. A gap lies between a cell's highest filled and lowest empty levels at Γ, so tail and defect states count. The formation energy is from the elements' crystals and O₂ and N₂ molecules, with no correction. The quench is many orders of magnitude faster than any real melt's, and the glass has no hydrogen or pores, so a deposited film may be denser or lighter. This composition may crystallise, unmix or lose nitrogen when it is really melted.", "check_against_measurements": "None of these values has been checked against measurements.", "atoms_in_the_cell": {"La": 4, "N": 13, "O": 37, "Sc": 7, "Si": 20}, "shows_crystalline_order": false, "formation_energy_ev_per_atom": -2.668, "r2scan_gap_ev": 3.399, "hse06_gap_ev": 4.494, "relaxation": {"converged": true, "steps": 7, "energy_change_ev": -0.143, "largest_force_left_ev_per_angstrom": 0.06}, "structure_from_the_learned_potential": {"cubic_cell_side_angstrom": 10.206, "positions_angstrom": {"La": [[5.417, 9.033, 8.86], [7.808, 1.096, 0.928], [0.425, 2.855, 5.936], [1.406, 3.545, 2.142]], "N": [[0.529, 6.625, 9.712], [10.153, 3.83, 9.515], [0.065, 5.098, 4.613], [7.826, 5.945, 3.39], [2.731, 0.78, 5.227], [0.923, 7.374, 2.249], [3.178, 6.322, 0.84], [7.698, 5.165, 8.651], [2.583, 4.843, 8.818], [0.081, 9.928, 5.021], [0.02, 5.044, 7.374], [3.517, 7.626, 3.579], [8.077, 6.27, 6.106]], "O": [[3.343, 6.357, 5.871], [8.205, 3.451, 4.579], [7.912, 0.728, 5.696], [4.287, 8.852, 6.01], [8.151, 0.598, 3.231], [3.589, 2.265, 3.104], [9.425, 3.92, 2.305], [7.619, 9.5, 9.577], [1.908, 8.793, 0.448], [2.875, 3.442, 5.51], [9.431, 1.244, 9.437], [1.357, 1.992, 7.999], [1.6, 1.958, 0.344], [4.431, 1.119, 0.589], [5.83, 4.741, 6.781], [4.284, 2.915, 7.955], [1.815, 9.078, 6.895], [6.654, 2.857, 9.52], [9.629, 9.444, 1.236], [5.22, 2.154, 5.284], [7.398, 7.288, 0.997], [3.849, 3.602, 0.885], [5.211, 5.188, 9.581], [3.65, 0.225, 7.952], [8.038, 8.467, 4.49], [6.158, 7.261, 7.782], [7.143, 4.681, 1.107], [8.52, 2.824, 7.415], [5.366, 6.039, 2.302], [6.05, 2.268, 2.338], [2.833, 5.171, 3.15], [0.396, 7.324, 5.775], [6.35, 0.674, 7.827], [9.41, 9.016, 7.481], [0.852, 2.024, 3.847], [5.833, 7.087, 4.933], [1.648, 10.058, 2.76]], "Sc": [[8.909, 8.01, 10.157], [3.755, 4.652, 6.953], [1.636, 6.605, 4.082], [6.954, 2.022, 4.216], [8.296, 0.443, 7.854], [6.14, 2.606, 7.428], [3.249, 1.798, 9.165]], "Si": [[1.659, 7.143, 0.66], [8.987, 4.139, 8.271], [0.329, 8.861, 6.372], [4.263, 7.473, 5.088], [0.903, 9.029, 1.767], [3.147, 9.903, 6.516], [3.689, 4.988, 10.098], [6.87, 5.912, 7.302], [3.803, 6.357, 2.487], [9.735, 5.932, 6.011], [4.546, 2.269, 1.722], [1.36, 0.52, 4.178], [0.92, 5.209, 8.901], [7.41, 6.977, 4.692], [0.504, 2.216, 9.377], [3.662, 2.204, 4.794], [8.906, 4.611, 3.65], [6.949, 6.066, 1.934], [8.598, 9.978, 4.563], [6.654, 4.434, 9.815]]}}, "structure_relaxed_by_dft": {"cubic_cell_side_angstrom": 10.206, "positions_angstrom": {"La": [[5.417, 9.046, 8.882], [7.859, 1.137, 0.931], [0.376, 2.842, 5.926], [1.37, 3.566, 2.108]], "N": [[0.523, 6.607, 9.747], [10.133, 3.821, 9.531], [0.017, 5.061, 4.626], [7.818, 5.952, 3.387], [2.736, 0.77, 5.208], [0.941, 7.378, 2.237], [3.199, 6.348, 0.834], [7.707, 5.207, 8.663], [2.581, 4.794, 8.849], [0.106, 9.894, 4.994], [0.013, 5.041, 7.39], [3.51, 7.626, 3.609], [8.073, 6.283, 6.117]], "O": [[3.411, 6.366, 5.938], [8.122, 3.45, 4.589], [7.958, 0.724, 5.7], [4.31, 8.863, 6.018], [8.161, 0.602, 3.231], [3.6, 2.27, 3.097], [9.374, 3.854, 2.322], [7.634, 9.504, 9.595], [1.906, 8.788, 0.421], [2.892, 3.437, 5.498], [9.426, 1.245, 9.418], [1.344, 1.977, 7.978], [1.605, 1.974, 0.312], [4.433, 1.134, 0.572], [5.833, 4.746, 6.807], [4.305, 2.899, 7.957], [1.832, 9.061, 6.877], [6.696, 2.878, 9.531], [9.644, 9.439, 1.231], [5.22, 2.129, 5.285], [7.358, 7.308, 1.003], [3.874, 3.613, 0.9], [5.21, 5.19, 9.569], [3.655, 0.225, 7.94], [8.052, 8.473, 4.472], [6.134, 7.269, 7.807], [7.137, 4.691, 1.115], [8.507, 2.831, 7.418], [5.35, 6.047, 2.322], [6.061, 2.253, 2.331], [2.774, 5.206, 3.116], [0.405, 7.307, 5.779], [6.364, 0.683, 7.838], [9.416, 9.003, 7.47], [0.829, 2.012, 3.819], [5.843, 7.103, 4.934], [1.666, 10.067, 2.729]], "Sc": [[8.891, 8.003, 10.189], [3.761, 4.643, 6.959], [1.621, 6.629, 4.046], [6.938, 1.991, 4.204], [8.311, 0.441, 7.857], [6.128, 2.598, 7.433], [3.237, 1.785, 9.149]], "Si": [[1.674, 7.14, 0.654], [8.975, 4.14, 8.289], [0.341, 8.847, 6.366], [4.273, 7.478, 5.106], [0.929, 9.033, 1.743], [3.157, 9.899, 6.501], [3.696, 4.99, 10.113], [6.862, 5.928, 7.316], [3.786, 6.379, 2.502], [9.733, 5.927, 6.02], [4.556, 2.279, 1.711], [1.374, 0.521, 4.153], [0.921, 5.199, 8.921], [7.418, 6.987, 4.693], [0.504, 2.215, 9.353], [3.67, 2.2, 4.783], [8.861, 4.586, 3.656], [6.926, 6.07, 1.941], [8.619, 9.978, 4.555], [6.658, 4.461, 9.812]]}}, "run_times": ["a learned potential's quench at 7 K/ps in LAMMPS, 4 melts to a run, 4 runs (401 atoms): 4,277 to 4,994 s each on 4 vCPUs (AMD EPYC, Intel Xeon).", "a learned potential's quench of 6 small cells in LAMMPS (78 atoms): 323 s on 4 vCPUs (AMD EPYC).", "r²SCAN relaxation, 6 runs (78 to 81 atoms): 35 to 72 s each on 16 vCPUs (AMD EPYC, Intel Xeon).", "r²SCAN single point, 6 runs (78 to 81 atoms): 5 to 10 s each on 16 vCPUs (AMD EPYC).", "HSE06 single point, 6 runs (78 to 81 atoms): 11 to 25 s each on 16 vCPUs (AMD EPYC)."]}